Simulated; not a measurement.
{"formula": "Nb3Se5", "space_group": "P1", "property": "orbital make-up of the electronic states", "method": {"name": "r²SCAN, with Löwdin's projections of the states", "program": "our DFT code", "known_error": "In our tests on 61 crystals, our DFT code and VASP agreed within 0.05 eV on a centre and 1 point on a share nine times in ten, but another choice of orbitals often changes a share by 10 to 60% of itself, and typically moves a centre by 0.1 eV, or by 0.3 for an early metal's d and 0.7 for a metal's p."}, "notes": ["Our DFT code projects the states on free atoms' orbitals, made orthogonal by Löwdin's method, and our own script averages over energy, so counts and shares are approximate.", "A shell's centre is the mean energy of the middle 80% of its filled states, over all its element's atoms, and its marks are the means around their 10% and 90% points. Its count includes its share of the bonds, so a formally empty shell has one too.", "Energies are from the Fermi level, and states are counted down to −17 eV. A shell may have gaps between its marks, so its centre is a mean and needn't be a level. Weight in a distant band can pull a mark far out, and the centre too.", "Densities of states are of both spins, and are converged to about 5%, except beside narrow peaks and in dips. Those at the Fermi level are averaged over about 0.1 eV, so beside a steep edge they take in its tail.", "The rest of the states lies in shells that aren't named, such as most elements' outer s, or in no orbital, as between the atoms. Most metals' empty p shells aren't projected on, so their neighbours' counts and shares take in part of that weight.", "These states are calculated without spin–orbit coupling, which would split Se 4p."], "caution": "Some of these results are doubtful; see the notes after them.", "values": {"filled_shells": {"Nb 4d": {"electrons_per_atom": 4.2, "centre_eV": -3.25, "lower_mark_eV": null, "upper_mark_eV": -0.8}, "Se 4p": {"electrons_per_atom": 4.3, "centre_eV": -4.03, "lower_mark_eV": -6.1, "upper_mark_eV": -2.0}}, "states_at_the_fermi_level_per_eV_per_atom": 0.1, "mean_states_per_eV_per_atom_in_ranges_from_the_fermi_level": {"−1.5 to 0 eV": 0.42, "−0.3 to 0 eV": 0.072, "0 to 0.3 eV": 0.57, "0 to 1.5 eV": 0.45}, "shares_at_the_fermi_level_percent": {"Nb 4d": 76, "Se 4p": 19, "the rest": 5}, "states_at_the_fermi_level_per_eV_per_atom_of_its_element": {"Nb 4d": 0.2, "Se 4p": 0.03}}, "structure": {"cell": {"a": 8.26, "b": 9.278, "c": 9.65, "alpha": 93.96, "beta": 95.02, "gamma": 113.44}, "sites": [["Nb", "1a", 0, 0, 0], ["Nb", "1a", 0.0299, 0.8954, 0.504], ["Nb", "1a", 0.1449, 0.3107, 0.6042], ["Nb", "1a", 0.2325, 0.7058, 0.7028], ["Nb", "1a", 0.3387, 0.1051, 0.8027], ["Nb", "1a", 0.4355, 0.5025, 0.8922], ["Nb", "1a", 0.5485, 0.911, 0.0025], ["Nb", "1a", 0.5914, 0.3943, 0.5977], ["Nb", "1a", 0.6387, 0.3033, 0.1082], ["Nb", "1a", 0.7421, 0.7086, 0.2005], ["Nb", "1a", 0.8402, 0.1034, 0.2989], ["Nb", "1a", 0.9313, 0.5036, 0.4062], ["Se", "1a", 0.0023, 0.0544, 0.733], ["Se", "1a", 0.0496, 0.9546, 0.2498], ["Se", "1a", 0.1047, 0.4526, 0.8326], ["Se", "1a", 0.1338, 0.3594, 0.3414], ["Se", "1a", 0.2094, 0.8537, 0.9357], ["Se", "1a", 0.2297, 0.7515, 0.4413], ["Se", "1a", 0.3043, 0.2562, 0.0331], ["Se", "1a", 0.3252, 0.1405, 0.5343], ["Se", "1a", 0.4119, 0.6571, 0.1258], ["Se", "1a", 0.4328, 0.5713, 0.6321], ["Se", "1a", 0.5074, 0.0495, 0.233], ["Se", "1a", 0.5339, 0.9569, 0.739], ["Se", "1a", 0.598, 0.4536, 0.3316], ["Se", "1a", 0.6443, 0.3544, 0.8494], ["Se", "1a", 0.7014, 0.8518, 0.4273], ["Se", "1a", 0.7333, 0.7464, 0.9297], ["Se", "1a", 0.8044, 0.2488, 0.5318], ["Se", "1a", 0.8421, 0.1748, 0.0394], ["Se", "1a", 0.8973, 0.6507, 0.6385], ["Se", "1a", 0.937, 0.5572, 0.1457]], "relaxed_in": "r²SCAN", "starting_structure": "a guess, made by putting other elements into another crystal's structure, and relaxing or resizing it with learned potentials"}, "ground_state": {"method": "r²SCAN", "program": "our DFT code", "energy_above_hull_meV_per_atom": 20, "magnetic_order": "none"}, "notes_on_the_results": {"notes": ["Part of Nb 4d lies far down, among the s bands, which pull its lower mark down to −8.5 eV, so that isn't given as a value.", "Averaged over about 0.1 eV, the curve that gives the ranges' means has 0.196 at its own Fermi level, so the figures at the Fermi level depend much on how the states are smeared and sampled.", "Within 1.5 eV of the Fermi level the density of states, per eV and atom and averaged over about 0.1 eV, is highest (0.71) at −1.00 eV. It stays above half of that from −1.43 to −0.53 eV. Within 1.5 eV of the Fermi level it is lowest (0.059) at −0.10 eV.", "The remaining notes are on the crystal's structure and ground state.", "The ground state's bands, in r²SCAN, touch or overlap only slightly, and that functional can close a real gap."]}, "run_times": {"this_property": ["Our DFT code, r²SCAN single point with density of states (32 atoms, 100 k-points, 504-point k-mesh for the density of states): 21 min on 16 vCPUs (Intel Xeon)."]}}